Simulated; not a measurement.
{"material": "Pnnm InS(100) on Fm-3m CaF₂(110)", "family": "junctions of semiconductors and insulators", "design": {"substrate": "CaF2", "film": "InS", "fit": 1}, "method": "One abrupt interface between two stoichiometric slabs in vacuum, at 0 K, with the film strained to the substrate. Indices are on the axes of each space group's standard setting. Each crystal was relaxed beforehand in r²SCAN+rVV10 in VASP. The learned potential PET-MAD ranked its faces and endings, and with D3 chose the arrangement, and but for magnetic metals and some other magnets set the film's thinning and inner displacements and each slab's far face, which DFT holds as they are. r²SCAN+rVV10 in our DFT code (PAW, 480 eV, dipole correction) relaxed up to 6 Å on each side of the interface, and the same atoms of each slab alone, for up to three pairs of endings. The values are those of the pair with the highest work of separation less the cost of its two cuts, which is the potential's less what the bare slabs gain in DFT. Band edges are those of the unstrained bulk crystals in HSE06, plus any spin–orbit shift from r²SCAN in VASP, lined up by the atoms' potentials in each slab's middle, and followed to the interface along any field there.", "check_against_measurements": {"summary": "The valence offsets were compared with published measurements on 103 pairs, whatever face was measured, and the conduction offsets on 40, many of them derived from measured gaps. They were 0.91 and 0.93 eV off (root mean square). Half of the valence offsets were within 0.38 eV, but 19 missed by over 1 eV, and the worst by 3.9 eV. Sorted afterwards, those with a face that is said to be made neutral by a partly filled plane, or with a warning of a field, did no better than predicting no change, and those with a gap of over 6 eV were about 1.2 eV off. The work and the dipole are unchecked. About a fifth of the library was added after this comparison: most of its magnets, ordered alloys and semimetals, every crystal of over 24 atoms, and those with Pr, Nd or a noble gas.", "properties": {"valence offset": {"bar": "missed, with a mean error in a change of 0.92 eV, against a bar of 0.35 and 1.76 for predicting no change", "least_change_taken_as_resolved": "0.95 eV"}, "conduction offset": {"bar": "missed, with a mean error in a change of 0.70 eV, against a bar of 0.35 and 1.42 for predicting no change", "least_change_taken_as_resolved": "0.95 eV"}}}, "known_limit": "Our DFT code often warns that a k-mesh, which is shifted off Γ, lacks the crystal's symmetry. For 107 bulk crystals with that warning, the HSE06 gaps were within 0.1 eV of VASP's. Its effect on the slabs is untested.", "warnings": ["Nothing tests how far the two crystals would react in time, or whether this interface could be grown. Other faces, endings or oxygen contents can give very different values."], "caution": "Some of these results are doubtful; see the notes after them.", "substrate": {"formula": "CaF2", "space_group": "Fm-3m", "lattice_lengths_A": [5.427, 5.427, 5.427], "face": "(110)", "cells_in_the_ending": 1, "outer_planes_before_relaxing": "CaF₂, CaF₂ at 1.9 Å", "on_the_relaxed_bare_face": "each element's outermost atom lies at a depth of 0.0 Å for F and 0.2 Å for Ca", "hse06_gap_eV": 9.49, "r2scan_rvv10_gap_without_spin_orbit_coupling_eV": 7.94, "spin_orbit_coupling_included": false, "bare_ionisation_energy_eV": 8.78, "bare_electron_affinity_eV": -0.71}, "film": {"formula": "InS", "space_group": "Pnnm", "lattice_lengths_A": [4.488, 10.7, 3.954], "face": "(100)", "cells_in_the_ending": 1, "outer_planes_before_relaxing": "S, In at 1.6 Å, S at 2.2 Å, In at 2.7 Å (the cut goes through a plane of S₂, and leaves it partly filled, with S)", "on_the_relaxed_bare_face": "each element's outermost atom lies at a depth of 0.0 Å for S and 1.4 Å for In", "note": "The lattice lengths are the unstrained crystal's, and the bare levels the strained film's.", "hse06_gap_eV": 1.89, "r2scan_rvv10_gap_without_spin_orbit_coupling_eV": 1.48, "spin_orbit_coupling_included": true, "bare_ionisation_energy_eV": 7.35, "bare_electron_affinity_eV": 5.47}, "fit": "1 cell of InS(100) on 2 of CaF₂(110), with [001] along [1-10], in 41.6 Å² and 100 atoms; the film is strained by +1.4% and −3.0% in the plane and +0.1% along its normal", "values": {"valence_offset_eV": 1.82, "conduction_offset_eV": -5.79, "work_of_separation_J_per_m2": 0.2, "shortest_distance_across_A": 3.02, "interface_dipole_eV": 0.39, "alignment": "straddling (type I), with the lower conduction edge in InS and the higher valence edge in InS"}, "standard_errors": {}, "definitions": {"valence_offset_eV": "The film's valence edge less the substrate's.", "conduction_offset_eV": "The film's conduction edge less the substrate's.", "work_of_separation_J_per_m2": "The energy to part the interface into two relaxed slabs, with the film still strained.", "shortest_distance_across_A": "The shortest distance between an atom of the substrate and one of the film.", "interface_dipole_eV": "How far joining raises the film's levels against the substrate's, from where a common vacuum level puts them."}, "search": ["the learned potential PET-MAD, with D3's dispersion, relaxed 32 placings, and has a work of separation of 0.21 J/m² for this one", "CaF₂ ends, before relaxing and in one cell of its face, in CaF₂, CaF₂ at 1.9 Å", "InS ends, before relaxing and in one cell of its face, in S, In at 1.6 Å, S at 2.2 Å, In at 2.7 Å (the cut goes through a plane of S₂, and leaves it partly filled, with S)"], "other_endings": [], "bonding": "shortest distance across 3.02 Å (S–F, the film's atom first); contacts within 1.17 times their covalent radii and 0.7 Å of both atoms' shortest: S–Ca 2.4 per nm² at 3.24 Å", "structure": {"cell_A": [[3.837, 0.0, 0.0], [0.0, 10.854, 0.0], [0.0, 0.0, 57.6]], "symbols": "Ca F F Ca F F Ca F F Ca F F Ca F F Ca F F Ca F F Ca F F Ca F F Ca F F Ca F F Ca F F Ca F F Ca F F Ca F F Ca F F Ca F F Ca F F Ca F F Ca F F S In S In In S S In In S S In In S S In In S S In In S S In In S S In In S S In In S S In In S In S", "substrate_atoms": 60, "positions_from_the_learned_potential_A": [[1.92, 2.71, 6.71], [0.0, 4.0, 6.53], [0.0, 1.43, 6.52], [0.0, 10.85, 8.38], [1.92, 1.35, 8.49], [1.92, 4.08, 8.49], [1.92, 2.71, 10.41], [0.0, 4.07, 10.37], [0.0, 1.35, 10.37], [0.0, 0.0, 12.3], [1.92, 1.36, 12.3], [1.92, 4.07, 12.3], [1.92, 2.71, 14.22], [0.0, 4.07, 14.22], [0.0, 1.36, 14.22], [0.0, 0.0, 16.14], [1.92, 1.36, 16.14], [1.92, 4.07, 16.14], [1.92, 2.71, 18.06], [0.0, 4.07, 18.06], [0.0, 1.36, 18.06], [3.84, 10.84, 19.97], [1.92, 1.34, 19.96], [1.92, 4.08, 19.95], [1.92, 2.71, 21.91], [0.0, 4.06, 21.82], [0.0, 1.36, 21.85], [3.84, 0.04, 23.69], [1.92, 1.3, 23.76], [1.92, 4.14, 23.69], [1.92, 8.14, 6.71], [0.0, 9.43, 6.53], [0.0, 6.85, 6.52], [0.0, 5.43, 8.38], [1.92, 6.78, 8.49], [1.92, 9.5, 8.49], [1.92, 8.14, 10.41], [0.0, 9.5, 10.37], [0.0, 6.78, 10.37], [0.0, 5.43, 12.3], [1.92, 6.78, 12.3], [1.92, 9.5, 12.3], [1.92, 8.14, 14.22], [0.0, 9.5, 14.22], [0.0, 6.78, 14.22], [0.0, 5.43, 16.14], [1.92, 6.78, 16.14], [1.92, 9.5, 16.14], [1.92, 8.14, 18.06], [0.0, 9.5, 18.06], [0.0, 6.78, 18.06], [3.84, 5.44, 19.96], [1.92, 6.8, 19.99], [1.92, 9.49, 20.0], [1.92, 8.15, 22.04], [0.0, 9.5, 21.91], [0.0, 6.8, 21.89], [3.84, 5.39, 23.66], [1.92, 6.7, 23.87], [1.92, 9.59, 23.88], [1.92, 8.44, 51.08], [3.84, 8.13, 49.68], [3.84, 5.82, 48.58], [0.0, 10.29, 47.77], [1.92, 5.63, 46.98], [1.92, 0.78, 46.72], [1.92, 8.08, 46.16], [1.91, 3.11, 45.69], [3.83, 8.37, 44.49], [3.83, 2.6, 44.08], [3.83, 5.92, 43.96], [0.0, 0.13, 43.49], [1.92, 5.56, 42.31], [1.92, 0.49, 41.84], [1.91, 8.03, 41.71], [1.91, 2.97, 41.24], [3.83, 8.39, 40.06], [3.83, 2.6, 39.59], [3.83, 5.92, 39.47], [0.0, 0.13, 38.99], [1.92, 5.56, 37.82], [1.92, 0.49, 37.34], [1.91, 8.03, 37.22], [1.91, 2.97, 36.75], [3.83, 8.39, 35.57], [3.83, 2.6, 35.1], [3.83, 5.92, 34.98], [0.0, 0.13, 34.5], [1.92, 5.56, 33.33], [1.92, 0.47, 32.86], [1.91, 8.0, 32.64], [1.92, 2.93, 32.31], [3.83, 8.55, 31.06], [3.83, 2.65, 30.64], [0.01, 6.27, 29.93], [3.83, 0.21, 29.76], [1.93, 4.86, 29.03], [1.92, 0.39, 28.17], [1.91, 2.73, 27.13], [3.83, 2.94, 25.74]], "relaxed_positions_A": [[1.92, 2.71, 6.71], [0.0, 4.0, 6.53], [0.0, 1.43, 6.52], [0.0, 10.85, 8.38], [1.92, 1.35, 8.49], [1.92, 4.08, 8.49], [1.92, 2.71, 10.41], [0.0, 4.07, 10.37], [0.0, 1.35, 10.37], [0.0, 0.0, 12.3], [1.92, 1.36, 12.3], [1.92, 4.07, 12.3], [1.92, 2.71, 14.22], [0.0, 4.07, 14.22], [0.0, 1.36, 14.22], [0.0, 0.0, 16.14], [1.92, 1.36, 16.14], [1.92, 4.07, 16.14], [1.92, 2.71, 18.06], [0.0, 4.07, 18.06], [0.0, 1.36, 18.06], [3.84, 10.84, 19.95], [1.92, 1.35, 19.96], [1.92, 4.08, 19.96], [1.92, 2.71, 21.91], [-0.0, 4.06, 21.83], [-0.0, 1.36, 21.85], [3.84, 0.03, 23.66], [1.92, 1.31, 23.77], [1.92, 4.15, 23.71], [1.92, 8.14, 6.71], [0.0, 9.43, 6.53], [0.0, 6.85, 6.52], [0.0, 5.43, 8.38], [1.92, 6.78, 8.49], [1.92, 9.5, 8.49], [1.92, 8.14, 10.41], [0.0, 9.5, 10.37], [0.0, 6.78, 10.37], [0.0, 5.43, 12.3], [1.92, 6.78, 12.3], [1.92, 9.5, 12.3], [1.92, 8.14, 14.22], [0.0, 9.5, 14.22], [0.0, 6.78, 14.22], [0.0, 5.43, 16.14], [1.92, 6.78, 16.14], [1.92, 9.5, 16.14], [1.92, 8.14, 18.06], [0.0, 9.5, 18.06], [0.0, 6.78, 18.06], [3.84, 5.44, 19.94], [1.92, 6.79, 19.99], [1.92, 9.49, 19.99], [1.92, 8.15, 22.0], [-0.0, 9.5, 21.89], [-0.0, 6.8, 21.88], [3.84, 5.41, 23.64], [1.92, 6.72, 23.87], [1.92, 9.58, 23.86], [1.92, 8.46, 51.06], [3.84, 8.15, 49.67], [3.84, 5.84, 48.56], [0.0, 10.31, 47.76], [1.92, 5.65, 46.96], [1.92, 0.8, 46.71], [1.92, 8.1, 46.14], [1.91, 3.13, 45.68], [3.83, 8.39, 44.48], [3.83, 2.62, 44.07], [3.83, 5.94, 43.95], [0.0, 0.15, 43.47], [1.92, 5.57, 42.3], [1.92, 0.51, 41.82], [1.92, 8.05, 41.7], [1.91, 2.98, 41.23], [3.83, 8.41, 40.05], [3.83, 2.62, 39.58], [3.83, 5.94, 39.46], [0.0, 0.15, 38.98], [1.92, 5.57, 37.81], [1.92, 0.51, 37.33], [1.92, 8.05, 37.21], [1.91, 2.98, 36.73], [3.83, 8.41, 35.56], [3.83, 2.62, 35.08], [3.83, 5.94, 34.96], [0.0, 0.15, 34.49], [1.92, 5.57, 33.31], [1.92, 0.51, 32.86], [1.92, 8.02, 32.67], [1.92, 2.97, 32.26], [3.84, 8.53, 31.05], [3.84, 2.62, 30.61], [0.0, 6.2, 30.03], [3.84, 0.19, 29.75], [1.92, 4.89, 28.96], [1.92, 0.39, 28.17], [1.92, 2.72, 27.06], [3.84, 2.89, 25.68]], "largest_force_eV_per_A": 0.051}, "notes_on_the_results": {"warnings": ["InS's bare levels, and so the dipole, are those of its partly filled plane, and may be far from a real surface's. So may the line-up, where the crystals hardly bond."]}, "run_times": ["structure search with the learned potential PET-MAD and D3 (100 atoms): 461 s on 16 vCPUs (AMD EPYC).", "r²SCAN+rVV10 potentials and edges of a bulk crystal in our DFT code, 2 runs (3 to 8 atoms): 9 to 10 s each on 16 vCPUs (Intel Xeon).", "HSE06 band edges of a bulk crystal in our DFT code, 2 runs (3 to 8 atoms): 5 to 8 s each on 16 vCPUs (AMD EPYC, Intel Xeon).", "r²SCAN+rVV10 relaxation of a slab in our DFT code, 3 runs (40 to 100 atoms): 45 to 515 s each on 16 vCPUs (Intel Xeon).", "r²SCAN+rVV10 single point of a slab in our DFT code, 3 runs (40 to 100 atoms): 22 to 185 s each on 16 vCPUs (AMD EPYC, Intel Xeon)."]}